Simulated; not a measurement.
{"formula": "Fr3Li2F5", "space_group": "Fmm2", "property": "relaxed structure and formation energy", "method": {"name": "r²SCAN", "program": "dft", "known_error": "On oxides and halides in our tests, it missed measured formation enthalpies by 0.07 eV per atom and volumes by 1% on average."}, "notes": ["The values with spin–orbit coupling rest on a further run, with no atom moved. All the others leave it out.", "The hull is built from a list of measured and predicted phases of these elements, in the same method. Most of those were relaxed by a learned potential and then loosely by DFT, which in a few left the potential's cell as it was.", "A label such as Fr1 counts that element's sites, in the structure's order.", "The formation energy is relative to bcc Fr (a calculated form, as the solid has never been made), bcc Li and F₂ molecules.", "Our list of phases has no other structure of this formula, so none was compared.", "Nearly all the compounds of Fr from which the hull is built are copies of like elements' compounds, so a missing competing phase is likelier than usual.", "Francium has no stable isotope, so this crystal is radioactive.", "The gap of a halide in r²SCAN is typically 25 to 35% too narrow, by our tests.", "With spin–orbit coupling a gap in r²SCAN is usually too narrow, so it needn't be nearer the real one than the gap without."], "values": {"formation_energy_eV_per_atom": -2.871, "energy_above_hull_meV_per_atom": 56, "band_gap_eV": 5.76, "gap_is_direct": false, "least_direct_gap_eV": 6.0, "density_g_per_cm3": 6.28, "volume_Å3_per_atom": 20.58, "magnetic_order": "none", "formation_energy_with_spin_orbit_eV_per_atom": -2.873, "band_gap_with_spin_orbit_eV": 5.56, "least_direct_gap_with_spin_orbit_eV": 5.77, "dimensions_of_bonding": 3, "is_polar": true, "nearest_neighbours_Å": {"Li–F": 1.84, "Fr–F": 3.0}, "neighbours": {"Fr1": "6 F at 3.00 to 3.19 Å [FrF₆ octahedron]", "Fr2": "7 F at 3.00 to 3.18 Å [2 more F at 3.50 Å]", "Li": "5 F (1 at 1.84, 2 at 1.91 and 2 at 2.61 Å) [distorted LiF₅ square pyramid]", "F1": "6 Fr at 3.00 to 3.11 Å", "F2": "4 Li (2 at 1.91 and 2 at 2.61 Å, the nearest two 117° apart) and 2 Fr at 3.18 Å", "F3": "1 Li at 1.84 Å and 5 Fr at 3.00 to 3.19 Å"}, "shortest_distances_of_other_pairs_Å": {"Fr–Li": 3.21, "Li–Li": 3.26}, "lowest_mixture_of_other_formulas": [{"formula": "FrLiF2", "space_group": "C2/c", "share_of_atoms": 0.8, "formation_energy_eV_per_atom": -2.969, "structure_is_by_analogy": true}, {"formula": "FrF", "space_group": "Fm-3m", "share_of_atoms": 0.2, "formation_energy_eV_per_atom": -2.761, "structure_is_by_analogy": true}], "energy_above_that_mixture_meV_per_atom": 56}, "structure": {"cell": {"a": 5.99, "b": 22.682, "c": 6.06}, "sites": [["Fr", "4a", 0, 0, 0], ["Fr", "8c", 0, 0.1373, 0.4961], ["Li", "8c", 0, 0.2214, 0.0239], ["F", "4a", 0, 0, 0.5012], ["F", "8b", 0.25, 0.25, 0.1885], ["F", "8c", 0, 0.1408, 0.9945]], "relaxed_in": "r²SCAN", "before_relaxation": {"source": "a guess, made by putting other elements into another crystal's structure, with its cell estimated from like compounds, by learned potentials and a fit to DFT's volumes", "space_group": "Fmm2", "cell": {"a": 5.917, "b": 22.516, "c": 5.977}, "sites": [["Fr", "4a", 0, 0, 0], ["Fr", "8c", 0, 0.1367, 0.4998], ["Li", "8c", 0, 0.2234, 0.0026], ["F", "4a", 0, 0, 0.4997], ["F", "8b", 0.25, 0.25, 0.2371], ["F", "8c", 0, 0.1394, 0.9996]]}}, "notes_on_the_results": {"notes": ["DFT reaches this structure both by itself and after a learned potential has taken the relaxation's first steps. No distortion of lower symmetry was looked for, except any that an order of spins or orbitals brings, so the crystal may be unstable against one.", "Through its 5 F, Li shares edges with 4 Li, and corners with 4 Li (Li–F–Li 141°). That count leaves out Fr.", "No moments survive from a start with parallel spins.", "The band gap is indirect, from the zone-boundary point k = (0, 0, 1) to Γ. The least direct gap lies at Γ. Here k is in the reciprocal axes of the conventional cell."]}, "run_times": {"relaxation_and_ground_state": ["The learned potential PET-MAD, first guess at the structure, which DFT may not use (10 atoms): 18 s on 4 vCPUs (AMD EPYC).", "r²SCAN single point, 4 runs (10 atoms): from 14 s (40 k-points) to 52 s (40 k-points, spin-polarised) on 4 vCPUs (Intel Xeon), summing to 2.2 min.", "r²SCAN relaxation, 3 runs (10 atoms, 40 k-points): from 41 s (5 steps) to 3.1 min (18 steps) on 4 vCPUs (Intel Xeon), summing to 6.0 min.", "r²SCAN single point with band energies, 2 runs (10 atoms, 40 k-points): 20 s (bands at 14 k-points) and 33 s (bands at 69 k-points) on 4 vCPUs (Intel Xeon).", "r²SCAN+SOC single point with band energies, 2 runs (10 atoms, 40 k-points): 32 s (bands at 9 k-points) and 4.9 min (with a search for the band edges over many further k-points) on 16 vCPUs (Intel Xeon).", "Together these used 2.1 vCPU-hours."]}}